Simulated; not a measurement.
{"subject": "Diffusion of the Si vacancy along the coincidence interface of Si-terminated CoSi2(111) with two sheets of graphene", "series": ["Vacancies, alone or with a guest, diffusing along the coincidence interface of Si-terminated CoSi2(111) with two sheets of graphene, in which the moving element changes", "Diffusion of the Si vacancy along interfaces of CoSi2 (fluorite), in which the liner or cap changes"], "method": "Plane-wave PAW r²SCAN+rVV10, at a cutoff of 510 eV, with no spin–orbit coupling, zero-point energy, tunnelling or entropy. The periodic cell has 192 sites and one defect, 11.3 Å from its images. Its size is fixed, as are the atoms at its second interface, 13.9 Å away through the CoSi2 and 6.7 Å on the other side. The sheets were kept from sliding as a whole. The perfect crystal's cell has 96 sites, and meshes that are about as dense. The perfect crystal's lowest form was also relaxed in r²SCAN in a cell of 324 sites. That changes its lowest energy by -0.12 eV in r²SCAN, and the segregation energies count from there. r²SCAN+rVV10, rev-vdW-DF2 and RPBE+D4 take r²SCAN's change. The perfect crystal's barriers are still the smaller cell's. A learned potential proposed the defect's forms and the hops between them, some of several atoms at once, from 4.5 Å into the CoSi2, where heights are negative, to 1.0 Å beyond the interface. An optimiser of ours then relaxed on r²SCAN+rVV10's forces the forms that might be lowest, and the forms and saddles of the lowest routes, aiming at 0.03 eV/Å, on 4 k-points and with a Gaussian smearing of 0.25 eV. Those runs had no spin. Hops in which atoms pass from site to site in a ring round the cell, or that take an antisite about half its width from the rest of the defect, were left out. Each relaxed hop was traced from end to end, in steps that move no atom by more than about 1 Å, so a short one may have no points but its ends and its top. No frequencies were calculated. Each energy is a single point on 27 k-points, with a search for lower electronic states, extrapolated from a smearing of 0.15 eV. There the program solves a few k-points and interpolates to the rest, and the search's trials take a coarser mesh. The other methods are such single points on r²SCAN+rVV10's deciding structures, on 27 k-points, scaled to their own volume of CoSi2: rev-vdW-DF2 (390 eV, lengths × 1.0081) and RPBE+D4 (390 eV, lengths × 0.994). Lengths, charges and moments are r²SCAN+rVV10's. A route is a chain of hops that carries the defect on without end, at least partly along the named direction, and its migration barrier is its highest point over that defect's lowest form. Either element could hop into the vacancy, making antisites near it (up to three in the search's starts), so the defect is any such group that lacks one Si atom, and it travels whole. Routes that need a second vacancy are left out. The clean interface has the crystal's composition, and a strongly bound defect may mean that a real one doesn't. Each migration barrier counts from the lowest state in its own cell, so where the interface binds the mover it can have a higher one than the crystal and still carry more.", "known_errors": "In random cases without a gap, a second search, twice as hard and on another potential, changed the easiest direction's value by 0.03 eV on average (2% of the mean value), and by over 0.1 eV in 4 of 32, and the other direction's by 0.02 eV on average (1% of the mean value), and by over 0.1 eV in 3 of 32. In tests, mostly of metals' grain boundaries, a new search in a cell of about twice the area changed the easiest direction's value by 0.15 eV on average (8% of the mean value), and by over 0.1 eV in 7 of 12, and the other direction's by 0.13 eV on average (6% of the mean value), and by over 0.1 eV in 3 of 11. One ordered boundary or interface at 0 K isn't a real one, which is more disordered and has many routes. ", "lab_check": "This sort missed its lab check, of activation energies along wires' interfaces. Differences between liners or caps were off by 0.39 eV, or 128% of their measured size. Real liners and caps are often amorphous, and ours are crystals.", "clean_interface": {"method": "r²SCAN+rVV10", "surface_cells_of_wire_and_partner": [3, 7], "angle_between_their_shortest_lattice_vectors_deg": 10.9, "wire_strain_percent": 0, "partner_principal_strains_percent": [0.1, 0.1], "wire_thickness_A": 13.9, "partner_thickness_A": 6.7, "wire_atoms_in_a_full_layer": 27, "wire_atoms_added_at_the_interface": 0, "wires_outer_layers": [{"atoms": 27, "spacing_from_the_partners_first_layer_A": 4.1}], "pairs_across_the_interface": {"Co-C": {"shortest_A": 4.15}, "Si-C": {"shortest_A": 3.4}}, "a_layer_of_the_wire": "It has 3 planes, over which its values are means. The outermost plane is 3.41 Å from the partner's first layer.", "work_of_separation_J_m2": 0.4, "work_of_parting_one_layer_within_the_wire_J_m2": 3.67, "found_by": "learned potentials' searches over translations and the number of the wire's formula units, with the lowest forms relaxed in r²SCAN+rVV10. The orientation and termination were chosen, and the interface was kept sharp."}, "doubts": ["Some of these results are doubtful; see the notes after them."], "in_the_perfect_crystal": [{"defect": "the Si vacancy", "searched": {"PET-MAD": {"starts": 70, "forms": 33, "paths": 27}, "r²SCAN+rVV10": {"forms": 8, "paths": 1}}, "forms": [{"form": "A", "emptiest_Si_site_before_it_was_emptied": {"neighbours_A": {"Co": [2.3, 2.3, 2.3, 2.3], "Si": [2.65, 2.65, 2.65, 2.65, 2.65, 2.65]}, "next_atom_beyond_those_A": 3.75, "Voronoi_volume_A3": 13.4}, "nearest_atom_to_that_site_now_A": 2.14, "over_the_lowest_form_eV": {"r²SCAN+rVV10": 0.0}}, {"form": "B", "antisites": ["Co on Si, 2.3 Å from the empty site"], "element_of_the_empty_site": "Co", "emptiest_Co_site_before_it_was_emptied": {"neighbours_A": {"Si": [2.3, 2.3, 2.3, 2.3, 2.3, 2.3, 2.3, 2.3]}, "next_atom_beyond_those_A": 3.75, "Voronoi_volume_A3": 10.5}, "nearest_atom_to_that_site_now_A": 2.14, "over_the_lowest_form_eV": {"r²SCAN+rVV10": 0.65}}, {"form": "C", "antisites": ["Co on Si, 4.4 Å from the empty site"], "element_of_the_empty_site": "Co", "emptiest_Co_site_before_it_was_emptied": {"neighbours_A": {"Si": [2.3, 2.3, 2.3, 2.3, 2.3, 2.3, 2.3, 2.3]}, "next_atom_beyond_those_A": 3.75, "Voronoi_volume_A3": 10.5}, "nearest_atom_to_that_site_now_A": 2.27, "over_the_lowest_form_eV": {"r²SCAN+rVV10": 0.71}}, {"form": "D", "antisites": ["Co on Si, 4.6 Å from the empty site", "Si on Co, 2.3 Å from the empty site"], "element_of_the_empty_site": "Si", "emptiest_Si_site_before_it_was_emptied": {"neighbours_A": {"Co": [2.3, 2.3, 2.3, 2.3], "Si": [2.65, 2.65, 2.65, 2.65, 2.65, 2.65]}, "next_atom_beyond_those_A": 3.75, "Voronoi_volume_A3": 13.4}, "nearest_atom_to_that_site_now_A": 1.96, "over_the_lowest_form_eV": {"r²SCAN+rVV10": 1.96}}, {"form": "E", "emptiest_Si_site_before_it_was_emptied": {"neighbours_A": {"Co": [2.3, 2.3, 2.3, 2.3], "Si": [2.65, 2.65, 2.65, 2.65, 2.65, 2.65]}, "next_atom_beyond_those_A": 3.75, "Voronoi_volume_A3": 13.4}, "nearest_atom_to_that_site_now_A": 2.06, "host_atoms_well_off_their_sites": 1, "over_the_lowest_form_eV": {"r²SCAN+rVV10": 2.36}}, {"form": "F", "antisites": ["Co on Si, 4.6 Å from the empty site", "Si on Co, 4.4 Å from the empty site"], "element_of_the_empty_site": "Si", "emptiest_Si_site_before_it_was_emptied": {"neighbours_A": {"Co": [2.3, 2.3, 2.3, 2.3], "Si": [2.65, 2.65, 2.65, 2.65, 2.65, 2.65]}, "next_atom_beyond_those_A": 3.75, "Voronoi_volume_A3": 13.4}, "nearest_atom_to_that_site_now_A": 2.13, "over_the_lowest_form_eV": {"r²SCAN+rVV10": 2.55}}, {"form": "G", "antisites": ["Co on Si, 3.8 Å from the empty site", "Si on Co, 4.4 Å from the empty site"], "element_of_the_empty_site": "Si", "emptiest_Si_site_before_it_was_emptied": {"neighbours_A": {"Co": [2.3, 2.3, 2.3, 2.3], "Si": [2.65, 2.65, 2.65, 2.65, 2.65, 2.65]}, "next_atom_beyond_those_A": 3.75, "Voronoi_volume_A3": 13.4}, "nearest_atom_to_that_site_now_A": 2.12, "over_the_lowest_form_eV": {"r²SCAN+rVV10": 2.65}}, {"form": "H", "antisites": ["Co on Si, 2.7 Å from the empty site", "Si on Co, 4.4 Å from the empty site"], "element_of_the_empty_site": "Si", "emptiest_Si_site_before_it_was_emptied": {"neighbours_A": {"Co": [2.3, 2.3, 2.3, 2.3], "Si": [2.65, 2.65, 2.65, 2.65, 2.65, 2.65]}, "next_atom_beyond_those_A": 3.75, "Voronoi_volume_A3": 13.4}, "nearest_atom_to_that_site_now_A": 2.14, "over_the_lowest_form_eV": {"r²SCAN+rVV10": 2.82}}], "main_hops": [{"hop": 1, "between_forms": ["A", "A"], "atoms_that_move_A": [["Si", 2.74]], "Si_at_the_top": {"neighbours_A": {"Co": [2.09, 2.09]}, "next_atom_beyond_those_A": 2.76, "Voronoi_volume_A3": 15.8, "Bader_charge_e": 0.92}, "top_over_its_two_ends_eV": {"r²SCAN+rVV10": [1.93, 1.93]}, "top_over_the_lowest_form_eV": {"r²SCAN+rVV10": 1.93}}], "lowest_route_in_any_direction": {"hops_in_a_repeat": 2, "repeat_A": 3.75, "highest_hop": 1, "migration_barrier_eV": {"r²SCAN+rVV10": 1.93, "rev-vdW-DF2": 1.61, "RPBE+D4": 1.86}}}], "at_the_interface": [{"defect": "the Si vacancy", "searched": {"PET-MAD": {"starts": 202, "forms": 128, "paths": 69}, "r²SCAN+rVV10": {"forms": 8, "paths": 2, "further_tops_looked_at": 3}}, "forms": [{"form": "A", "emptiest_Si_site_before_it_was_emptied": {"height_A": -1.71, "neighbours_A": {"Co": [2.26, 2.26, 2.26], "Si": [2.59, 2.59, 2.59]}, "next_atom_beyond_those_A": 3.65, "Voronoi_volume_A3": 19.1}, "nearest_atom_to_that_site_now_A": 2.2, "over_the_lowest_form_eV": {"r²SCAN+rVV10": 0.0}}, {"form": "B", "emptiest_Si_site_before_it_was_emptied": {"height_A": -1.71, "neighbours_A": {"Co": [2.26, 2.26, 2.26], "Si": [2.59, 2.59, 2.59]}, "next_atom_beyond_those_A": 3.42, "Voronoi_volume_A3": 19.4}, "nearest_atom_to_that_site_now_A": 2.2, "over_the_lowest_form_eV": {"r²SCAN+rVV10": 0.0}}, {"form": "C", "emptiest_Si_site_before_it_was_emptied": {"height_A": -1.7, "neighbours_A": {"Co": [2.27, 2.27, 2.27], "Si": [2.59, 2.59, 2.59]}, "next_atom_beyond_those_A": 3.4, "Voronoi_volume_A3": 19.3}, "nearest_atom_to_that_site_now_A": 2.2, "over_the_lowest_form_eV": {"r²SCAN+rVV10": 0.02}}, {"form": "D", "emptiest_Si_site_before_it_was_emptied": {"height_A": -3.13, "neighbours_A": {"Co": [2.3, 2.3, 2.3, 2.3], "Si": [2.59, 2.59, 2.59, 2.65, 2.65, 2.65]}, "next_atom_beyond_those_A": 3.74, "Voronoi_volume_A3": 13.1}, "nearest_atom_to_that_site_now_A": 2.1, "over_the_lowest_form_eV": {"r²SCAN+rVV10": 0.6}}, {"form": "E", "antisites": ["Co on Si, 2.3 Å from the empty site"], "element_of_the_empty_site": "Co", "emptiest_Co_site_before_it_was_emptied": {"height_A": -2.36, "neighbours_A": {"Si": [2.26, 2.26, 2.27, 2.28, 2.3, 2.3, 2.3]}, "next_atom_beyond_those_A": 3.75, "Voronoi_volume_A3": 12.6}, "nearest_atom_to_that_site_now_A": 2.1, "over_the_lowest_form_eV": {"r²SCAN+rVV10": 0.95}}, {"form": "F", "antisites": ["Co on Si, 4.6 Å from the empty site", "Si on Co, 2.3 Å from the empty site"], "element_of_the_empty_site": "Si", "emptiest_Si_site_before_it_was_emptied": {"height_A": -1.7, "neighbours_A": {"Co": [2.27, 2.27, 2.27], "Si": [2.59, 2.59, 2.59]}, "next_atom_beyond_those_A": 3.4, "Voronoi_volume_A3": 19.3}, "nearest_atom_to_that_site_now_A": 1.96, "over_the_lowest_form_eV": {"r²SCAN+rVV10": 1.32}}], "main_hops": [{"hop": 1, "between_forms": ["B", "D"], "atoms_that_move_A": [["Si", 2.65]], "Si_at_the_top": {"height_A": -2.67, "neighbours_A": {"Co": [2.13, 2.13]}, "next_atom_beyond_those_A": 2.38, "Voronoi_volume_A3": 16.0, "Bader_charge_e": 0.66, "moment_muB": -0.01}, "top_over_its_two_ends_eV": {"r²SCAN+rVV10": [1.44, 0.84]}, "top_over_the_lowest_form_eV": {"r²SCAN+rVV10": 1.44}}, {"hop": 2, "between_forms": ["A", "D"], "atoms_that_move_A": [["Si", 2.66]], "Si_at_the_top": {"height_A": -2.66, "neighbours_A": {"Co": [2.13, 2.13]}, "next_atom_beyond_those_A": 2.39, "Voronoi_volume_A3": 16.1, "Bader_charge_e": 0.66}, "top_over_its_two_ends_eV": {"r²SCAN+rVV10": [1.46, 0.86]}, "top_over_the_lowest_form_eV": {"r²SCAN+rVV10": 1.46}}], "lowest_route_along_[-101]": {"hops_in_a_repeat": 4, "repeat_A": {"[-101]": 5.63, "[1-21]": 3.25}, "highest_hop": 2, "migration_barrier_eV": {"r²SCAN+rVV10": 1.46, "rev-vdW-DF2": 1.22, "RPBE+D4": 1.41}}, "lowest_route_along_[1-21]": {"hops_in_a_repeat": 4, "repeat_A": {"[-101]": 5.63, "[1-21]": 3.25}, "highest_hop": 2, "migration_barrier_eV": {"r²SCAN+rVV10": 1.46, "rev-vdW-DF2": 1.22, "RPBE+D4": 1.41}}}], "result": {"in the perfect crystal": {"migration_barrier_eV": {"r²SCAN+rVV10": 1.93, "rev-vdW-DF2": 1.61, "RPBE+D4": 1.86}}, "along [-101]": {"migration_barrier_eV": {"r²SCAN+rVV10": 1.46, "rev-vdW-DF2": 1.22, "RPBE+D4": 1.41}}, "along [1-21]": {"migration_barrier_eV": {"r²SCAN+rVV10": 1.46, "rev-vdW-DF2": 1.22, "RPBE+D4": 1.41}}, "segregation_energy_eV_negative_if_bound": {"r²SCAN+rVV10": -0.8, "rev-vdW-DF2": -0.58, "RPBE+D4": -1.01}, "easiest_top_over_the_lowest_state_in_the_perfect_crystal_eV": {"r²SCAN+rVV10": 0.66, "rev-vdW-DF2": 0.63, "RPBE+D4": 0.4}, "easiest_direction_less_the_perfect_crystal_eV": {"r²SCAN+rVV10": -0.47, "rev-vdW-DF2": -0.4, "RPBE+D4": -0.45}, "agreement": "The methods agree on the sign. In r²SCAN+rVV10, rev-vdW-DF2 and RPBE+D4 the migration barrier is lower along the interface. They span 0.07 eV, or 15% of the largest.", "with_the_segregation_energy_counted": {"about": "That difference plus the segregation energy is the change in the activation energy of the flux that this defect carries, while it's dilute and in equilibrium with the perfect crystal. A strongly bound one soon fills its sites, and then gains less. Another defect may carry more.", "easiest_direction_less_the_perfect_crystal_eV": {"r²SCAN+rVV10": -1.27, "rev-vdW-DF2": -0.98, "RPBE+D4": -1.47}, "agreement": "The methods agree on the sign. In r²SCAN+rVV10, rev-vdW-DF2 and RPBE+D4 that flux has a lower activation energy along the interface. They span 0.49 eV, or 33% of the largest."}, "log10_rates": {"about": "The common logarithm of (kT/h) exp(−E/kT), per second, with that migration barrier as E. The prefactor is assumed, and entropies and correlation are left out, so it may be off by a few powers of ten. It's for a defect that is already there.", "at_100_C": {"easiest direction": {"r²SCAN+rVV10": -6.8, "rev-vdW-DF2": -3.6, "RPBE+D4": -6.2, "spread": 3.2}, "perfect crystal": {"r²SCAN+rVV10": -13.2, "rev-vdW-DF2": -8.9, "RPBE+D4": -12.2, "spread": 4.3}}, "at_400_C": {"easiest direction": {"r²SCAN+rVV10": 2.2, "rev-vdW-DF2": 4.0, "RPBE+D4": 2.6, "spread": 1.8}, "perfect crystal": {"r²SCAN+rVV10": -1.3, "rev-vdW-DF2": 1.1, "RPBE+D4": -0.8, "spread": 2.4}}}}, "structures": {"of": "the Si vacancy, at the interface, relaxed in r²SCAN+rVV10", "cell_A": [[5.6295, 9.7506, 0.0], [-11.259, 0.0, 0.0], [0.0, 0.0, 20.6422]], "interface_at_z_A": 10.32, "symbols": "Co Co Co C C C C C C C C C C C C C C Co Co Co C C C C C C C C C C C C C C Co Co Co C C C C C C C C C C C C C C Si Si Si Si Si Si Si Si Si Si Si Si Si Si Si Si Si Si Co Co Co Co Co Co Co Co Co C C C C C C C C C C C C C C Co Co Co Co Co Co Co Co Co C C C C C C C C C C C C C C Co Co Co Co Co Co Co Co Co C C C C C C C C C C C C C C Si Si Si Si Si Si Si Si Si Si Si Si Si Si Si Si Si Si Si Si Si Si Si Si Si Si Si Si Si Si Si Si Si Si Si Si Si Si Si Si Si Si Si Si Si Si Si Si Si Si Si Si Si", "lowest_form_A": [[-5.38, 8.97, 19.42], [-1.63, 2.47, 19.42], [-3.5, 5.71, 19.42], [-1.63, 4.63, 15.36], [-1.89, 3.24, 15.36], [-4.04, 5.1, 15.36], [-4.31, 3.7, 15.36], [-3.24, 2.78, 15.37], [-3.5, 7.88, 15.37], [-0.82, 2.31, 15.36], [-1.09, 0.92, 15.36], [-0.02, 6.49, 15.36], [-0.29, 5.1, 15.36], [-4.84, 7.42, 15.37], [-5.11, 6.02, 15.36], [-2.43, 6.95, 15.37], [-2.7, 5.56, 15.36], [0.25, 5.72, 19.42], [4.0, -0.78, 19.42], [2.13, 2.46, 19.42], [4.0, 1.38, 15.36], [3.74, -0.01, 15.36], [1.59, 1.85, 15.36], [1.32, 0.45, 15.36], [2.39, -0.48, 15.37], [2.13, 4.63, 15.37], [4.81, -0.94, 15.36], [4.54, -2.33, 15.36], [5.61, 3.24, 15.36], [5.34, 1.85, 15.36], [0.79, 4.17, 15.37], [0.52, 2.78, 15.36], [3.2, 3.7, 15.37], [2.93, 2.31, 15.36], [0.25, 12.22, 19.42], [4.0, 5.72, 19.42], [2.13, 8.96, 19.42], [4.0, 7.88, 15.36], [3.74, 6.49, 15.36], [1.59, 8.35, 15.36], [1.32, 6.95, 15.36], [2.39, 6.02, 15.37], [2.13, 11.13, 15.37], [4.81, 5.56, 15.36], [4.54, 4.17, 15.36], [5.61, 9.74, 15.36], [5.34, 8.35, 15.36], [0.79, 10.67, 15.37], [0.52, 9.28, 15.36], [3.2, 10.2, 15.37], [2.93, 8.81, 15.36], [-3.5, 3.55, 18.77], [-5.38, 6.8, 18.77], [-1.63, 6.8, 18.77], [-5.38, 4.63, 20.19], [-1.63, 4.63, 20.19], [-3.5, 7.88, 20.19], [2.12, 0.3, 18.77], [0.25, 3.55, 18.77], [4.0, 3.55, 18.77], [0.25, 1.38, 20.19], [4.0, 1.38, 20.19], [2.13, 4.63, 20.19], [2.12, 6.8, 18.77], [0.25, 10.05, 18.77], [4.0, 10.05, 18.77], [0.25, 7.88, 20.19], [4.0, 7.88, 20.19], [2.13, 11.13, 20.19], [-3.5, 7.88, 1.83], [-5.38, 4.63, 1.85], [-1.63, 4.63, 1.85], [-1.64, 6.8, 4.88], [-3.51, 3.56, 4.9], [-5.39, 6.8, 4.88], [-5.33, 8.93, 7.93], [-1.65, 2.45, 7.94], [-3.51, 5.78, 7.94], [-1.63, 4.63, 11.98], [-2.97, 4.17, 11.98], [-4.04, 5.1, 11.98], [-5.38, 4.63, 11.99], [-3.24, 2.77, 11.99], [-4.58, 8.81, 11.95], [-0.82, 2.31, 12.0], [-2.16, 1.85, 12.0], [-0.02, 6.49, 11.99], [-1.36, 6.02, 11.97], [-4.85, 7.42, 11.95], [-0.56, 3.7, 11.99], [-2.43, 6.95, 11.95], [-3.77, 6.49, 11.95], [2.12, 4.63, 1.84], [0.25, 1.38, 1.85], [4.0, 1.38, 1.85], [3.99, 3.54, 4.9], [2.12, 0.29, 4.88], [0.24, 3.54, 4.9], [0.24, 5.71, 7.95], [3.94, -0.82, 7.94], [2.12, 2.46, 7.95], [4.0, 1.38, 11.98], [2.66, 0.92, 11.97], [1.59, 1.85, 11.99], [0.25, 1.38, 11.99], [2.39, -0.48, 11.95], [1.05, 5.56, 12.0], [4.8, -0.94, 11.97], [3.46, -1.4, 11.95], [5.61, 3.24, 12.0], [4.27, 2.78, 11.99], [0.78, 4.17, 12.0], [5.07, 0.45, 11.98], [3.2, 3.7, 12.0], [1.86, 3.24, 12.0], [2.12, 11.13, 1.86], [0.25, 7.88, 1.85], [4.0, 7.88, 1.85], [4.0, 10.04, 4.9], [2.12, 6.79, 4.9], [0.23, 10.04, 4.9], [0.26, 12.2, 7.94], [3.99, 5.71, 7.95], [2.12, 8.98, 7.93], [4.0, 7.88, 11.98], [2.66, 7.42, 11.99], [1.59, 8.35, 12.0], [0.25, 7.88, 11.99], [2.39, 6.02, 12.0], [1.05, 12.06, 12.0], [4.8, 5.56, 11.99], [3.46, 5.1, 12.0], [5.61, 9.74, 11.98], [4.27, 9.28, 11.98], [0.78, 10.67, 11.99], [5.07, 6.95, 11.97], [3.2, 10.2, 11.99], [1.86, 9.74, 12.0], [-1.63, 2.46, 1.07], [-3.5, 5.71, 1.06], [-5.38, 8.97, 1.07], [-3.5, 3.55, 2.59], [-5.38, 6.8, 2.58], [-1.63, 6.8, 2.58], [-5.39, 4.62, 4.15], [-1.63, 4.63, 4.15], [-3.51, 7.88, 4.12], [-1.64, 2.46, 5.66], [-3.51, 5.72, 5.66], [-5.38, 8.96, 5.66], [-3.51, 3.59, 7.21], [-5.4, 6.79, 7.17], [-1.63, 6.79, 7.17], [-5.38, 4.61, 8.56], [-1.64, 4.61, 8.56], [4.0, -0.78, 1.07], [2.12, 2.46, 1.07], [0.25, 5.72, 1.07], [2.12, 0.3, 2.58], [0.25, 3.55, 2.59], [4.0, 3.55, 2.59], [0.24, 1.38, 4.15], [4.0, 1.38, 4.15], [2.12, 4.63, 4.14], [3.98, -0.8, 5.66], [2.12, 2.45, 5.66], [0.24, 5.72, 5.66], [2.12, 0.3, 7.17], [0.24, 3.54, 7.2], [4.0, 3.54, 7.2], [0.22, 1.38, 8.56], [4.01, 1.38, 8.56], [2.12, 4.63, 8.6], [4.0, 5.72, 1.07], [2.12, 8.97, 1.07], [0.25, 12.21, 1.07], [2.12, 6.8, 2.59], [0.25, 10.05, 2.59], [4.0, 10.05, 2.59], [0.24, 7.88, 4.15], [3.99, 7.88, 4.15], [2.12, 11.13, 4.16], [4.0, 5.72, 5.66], [2.12, 8.96, 5.66], [0.24, 12.21, 5.66], [2.12, 6.8, 7.2], [0.2, 10.02, 7.21], [4.04, 10.02, 7.21], [0.26, 7.89, 8.56], [3.98, 7.89, 8.56], [2.12, 11.13, 8.57]], "top_of_the_easiest_route_A": [[-5.38, 8.97, 19.42], [-1.63, 2.47, 19.42], [-3.5, 5.71, 19.42], [-1.63, 4.63, 15.36], [-1.89, 3.24, 15.36], [-4.04, 5.1, 15.36], [-4.31, 3.7, 15.36], [-3.24, 2.78, 15.37], [-3.5, 7.88, 15.37], [-0.82, 2.31, 15.36], [-1.09, 0.92, 15.36], [-0.02, 6.49, 15.36], [-0.29, 5.1, 15.36], [-4.84, 7.42, 15.37], [-5.11, 6.02, 15.36], [-2.43, 6.95, 15.37], [-2.7, 5.56, 15.36], [0.25, 5.72, 19.42], [4.0, -0.78, 19.42], [2.13, 2.46, 19.42], [4.0, 1.38, 15.36], [3.74, -0.01, 15.36], [1.59, 1.85, 15.36], [1.32, 0.45, 15.36], [2.39, -0.48, 15.37], [2.13, 4.63, 15.37], [4.81, -0.94, 15.36], [4.54, -2.33, 15.36], [5.61, 3.24, 15.36], [5.34, 1.85, 15.36], [0.79, 4.17, 15.37], [0.52, 2.78, 15.36], [3.2, 3.7, 15.37], [2.93, 2.31, 15.36], [0.25, 12.22, 19.42], [4.0, 5.72, 19.42], [2.13, 8.96, 19.42], [4.0, 7.88, 15.36], [3.74, 6.49, 15.36], [1.59, 8.35, 15.36], [1.32, 6.95, 15.36], [2.39, 6.02, 15.37], [2.13, 11.13, 15.37], [4.81, 5.56, 15.36], [4.54, 4.17, 15.36], [5.61, 9.74, 15.36], [5.34, 8.35, 15.36], [0.79, 10.67, 15.37], [0.52, 9.28, 15.36], [3.2, 10.2, 15.37], [2.93, 8.81, 15.36], [-3.5, 3.55, 18.77], [-5.38, 6.8, 18.77], [-1.63, 6.8, 18.77], [-5.38, 4.63, 20.19], [-1.63, 4.63, 20.19], [-3.5, 7.88, 20.19], [2.12, 0.3, 18.77], [0.25, 3.55, 18.77], [4.0, 3.55, 18.77], [0.25, 1.38, 20.19], [4.0, 1.38, 20.19], [2.13, 4.63, 20.19], [2.12, 6.8, 18.77], [0.25, 10.05, 18.77], [4.0, 10.05, 18.77], [0.25, 7.88, 20.19], [4.0, 7.88, 20.19], [2.13, 11.13, 20.19], [-3.5, 7.89, 1.86], [-5.39, 4.62, 1.85], [-1.62, 4.62, 1.85], [-1.58, 6.78, 4.85], [-3.51, 3.59, 4.88], [-5.44, 6.78, 4.85], [-5.53, 9.04, 7.9], [-1.66, 2.61, 7.95], [-3.51, 6.02, 7.8], [-1.63, 4.63, 11.97], [-2.97, 4.17, 11.97], [-4.04, 5.1, 11.97], [-5.38, 4.63, 11.98], [-3.24, 2.78, 11.98], [-4.58, 8.81, 11.95], [-0.82, 2.31, 11.99], [-2.16, 1.85, 11.99], [-0.02, 6.49, 11.98], [-1.36, 6.03, 11.97], [-4.84, 7.42, 11.96], [-0.56, 3.7, 11.98], [-2.43, 6.95, 11.96], [-3.77, 6.49, 11.96], [2.13, 4.63, 1.85], [0.28, 1.37, 1.89], [3.97, 1.37, 1.89], [3.94, 3.51, 4.94], [2.12, 0.17, 5.13], [0.3, 3.51, 4.94], [0.27, 5.66, 7.95], [4.14, -0.71, 7.91], [2.13, 1.05, 7.7], [4.0, 1.38, 11.97], [2.66, 0.92, 11.96], [1.59, 1.85, 11.97], [0.25, 1.38, 11.98], [2.39, -0.48, 11.95], [1.05, 5.56, 11.99], [4.8, -0.94, 11.97], [3.46, -1.4, 11.96], [5.61, 3.24, 11.98], [4.27, 2.78, 11.98], [0.78, 4.17, 11.98], [5.08, 0.45, 11.97], [3.2, 3.7, 11.98], [1.86, 3.24, 11.98], [2.13, 11.14, 1.83], [0.25, 7.89, 1.83], [4.0, 7.89, 1.84], [3.98, 10.09, 4.87], [2.12, 6.81, 4.88], [0.26, 10.09, 4.88], [0.27, 12.36, 7.95], [3.97, 5.66, 7.95], [2.12, 9.01, 7.9], [4.0, 7.88, 11.97], [2.66, 7.42, 11.98], [1.59, 8.35, 11.99], [0.25, 7.88, 11.98], [2.39, 6.02, 11.99], [1.05, 12.06, 11.98], [4.8, 5.56, 11.98], [3.46, 5.1, 11.99], [5.61, 9.74, 11.97], [4.27, 9.28, 11.98], [0.78, 10.67, 11.98], [5.07, 6.95, 11.97], [3.2, 10.2, 11.98], [1.86, 9.74, 11.99], [-1.6, 2.45, 1.07], [-3.5, 5.72, 1.07], [-5.37, 8.97, 1.06], [-3.5, 3.55, 2.57], [-5.38, 6.8, 2.56], [-1.62, 6.8, 2.56], [-5.43, 4.61, 4.15], [-1.58, 4.61, 4.15], [-3.51, 7.85, 4.14], [-1.64, 2.5, 5.65], [-3.51, 5.77, 5.57], [-5.48, 8.94, 5.63], [-3.51, 3.7, 7.16], [-5.51, 6.85, 7.15], [-1.5, 6.85, 7.15], [-5.28, 4.78, 8.54], [-1.74, 4.78, 8.54], [3.99, -0.78, 1.06], [2.13, 2.46, 1.06], [0.25, 5.71, 1.07], [2.12, 0.27, 2.73], [0.26, 3.54, 2.61], [3.99, 3.54, 2.61], [0.29, 1.34, 4.18], [3.95, 1.34, 4.18], [2.12, 4.64, 4.14], [4.09, -0.81, 5.64], [2.12, 2.35, 5.76], [0.27, 5.7, 5.64], [2.12, -1.34, 7.66], [0.29, 3.5, 7.21], [3.95, 3.5, 7.21], [0.09, 1.41, 8.57], [4.16, 1.41, 8.58], [2.12, 4.76, 8.64], [4.0, 5.71, 1.07], [2.12, 8.97, 1.06], [0.22, 12.2, 1.07], [2.13, 6.8, 2.57], [0.25, 10.05, 2.57], [4.0, 10.06, 2.57], [0.27, 7.9, 4.12], [3.97, 7.9, 4.12], [2.12, 11.18, 4.13], [3.97, 5.7, 5.64], [2.12, 8.98, 5.63], [0.26, 12.25, 5.65], [2.12, 6.82, 7.17], [0.33, 10.15, 7.16], [3.92, 10.15, 7.16], [0.3, 7.87, 8.57], [3.95, 7.87, 8.58], [2.12, 11.2, 8.58]]}, "notes_on_the_results": {"doubts": ["For the Si vacancy, at the interface: in RPBE+D4, the program warns that its dispersion energy at its highest point along [-101] may not compare with other structures'.", "For the Si vacancy, at the interface: in RPBE+D4, the program warns that its dispersion energy at its highest point along [1-21] may not compare with other structures'."]}, "run_times": ["r²SCAN+rVV10 stresses of the perfect crystal, for its lattice, in the DFT code (3 atoms): 8 s on 16 vCPUs (AMD EPYC).", "search for forms and paths on the learned potential PET-MAD (191 atoms): 1,966 s on 16 vCPUs (Intel Xeon).", "r²SCAN+rVV10 relaxations of forms, paths and saddles in the DFT code, 14 runs (95 to 191 atoms): 96 to 1,951 s each on 8 vCPUs (AMD EPYC, Intel Xeon).", "search for forms and paths on the learned potential PET-MAD, 6 runs (95 to 191 atoms): 3 to 751 s each on 8 vCPUs (AMD EPYC).", "r²SCAN+rVV10 single point, with a search for lower electronic states, in the DFT code, 8 runs (191 atoms): 439 to 2,312 s each on 16 vCPUs (AMD EPYC, Intel Xeon).", "rev-vdW-DF2 stresses of the perfect crystal, for its lattice, in the DFT code (3 atoms): 11 s on 16 vCPUs (AMD EPYC).", "rev-vdW-DF2 single point, with a search for lower electronic states, in the DFT code, 4 runs (191 atoms): 386 to 540 s each on 16 vCPUs (AMD EPYC, Intel Xeon).", "RPBE+D4 stresses of the perfect crystal, for its lattice, in the DFT code (3 atoms): 8 s on 16 vCPUs (AMD EPYC).", "RPBE+D4 single point, with a search for lower electronic states, in the DFT code, 4 runs (191 atoms): 304 to 1,438 s each on 16 vCPUs (AMD EPYC, Intel Xeon).", "r²SCAN+rVV10 single point, with a search for lower electronic states, in the DFT code (192 atoms): 38 s on one H100.", "rev-vdW-DF2 single point, with a search for lower electronic states, in the DFT code (192 atoms): 20 s on one H200.", "RPBE+D4 single point, with a search for lower electronic states, in the DFT code (192 atoms): 22 s on one H100.", "r²SCAN+rVV10 single point, with a search for lower electronic states, in the DFT code, 4 runs (95 to 96 atoms): 513 to 613 s each on 8 vCPUs (AMD EPYC).", "r²SCAN+rVV10 single point, with a search for lower electronic states, in the DFT code, in which at least one calculation stopped for want of memory, 6 runs (95 atoms): 630 to 894 s each on 8 vCPUs (AMD EPYC, Intel Xeon).", "r²SCAN+rVV10 single point, with a search for lower electronic states, in the DFT code, 6 runs (95 atoms): 28 to 38 s each on one H200.", "rev-vdW-DF2 single point, with a search for lower electronic states, in the DFT code, 3 runs (95 to 96 atoms): 200 to 402 s each on 8 vCPUs (AMD EPYC).", "RPBE+D4 single point, with a search for lower electronic states, in the DFT code, 3 runs (95 to 96 atoms): 188 to 234 s each on 8 vCPUs (AMD EPYC, Intel Xeon).", "r²SCAN relaxation (95 atoms): 125 s on 8 vCPUs (Intel Xeon).", "r²SCAN single point, with a search for lower electronic states, in the DFT code, 2 runs (95 to 96 atoms): 340 to 446 s each on 8 vCPUs (AMD EPYC).", "r²SCAN relaxation (323 atoms): 18 s on one H100.", "r²SCAN single point, with a search for lower electronic states, in the DFT code, 2 runs (323 to 324 atoms): 81 to 86 s each on one H100."]}